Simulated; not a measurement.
{"reaction": "GaF3 + CH3 → GaF2 + CH3F", "what": "Abstraction in the gas: CH3 takes F from Ga.", "about": "One reaction of two uncharged molecules in the gas. The first is a precursor for atomic layer or chemical vapour deposition, a fragment of one or the product of its earlier exchanges, and the other a co-reactant, etchant, by-product or radical that it may meet. Such reactions run where doses overlap, and are only analogues of those on a surface. The reaction was listed by rule, so the same pair may react faster in another way, and its molecules may never have been made. Each is taken as a monomer, though some, such as BH3 and many of Al's, dimerise. Formulas show which atoms are joined, and no multiple bonds.", "method": {"program": "PySCF 2.15.1, in Gaussian basis sets with density fitting. Elements beyond Kr have scalar-relativistic core potentials, and lighter ones no relativity.", "search": "The learned potential OrbMol-v2 searched each molecule's shapes, conformers and spins. It sought the path from random guesses with the bonds half made, and by drawing the free molecules together, and followed each saddle down on both sides. Isomers of one complex are taken to interconvert freely.", "structures": "The lowest few forms of each molecule and the lowest path's saddles were relaxed in ωB97X-D3(BJ), in def2-TZVP with def2-SVP on C and H. So were that path's intermediates, and the reactants' complex and the deepest one where the potential binds them by over 34 kJ/mol, in one whole spin. That functional also gave the harmonic vibrations (by finite differences), the dipoles, the Mayer bond orders and the Hirshfeld charges, whose free atoms are spherical, spin-restricted Hartree–Fock ones.", "energies": "Single points on those structures in def2-TZVPD, with no counterpoise correction. ωB97M-V is the main method, and each molecule has the spin that is lowest in it. Open shells are unrestricted, and so is a singlet saddle, pair's complex or molecule with a partly filled d shell, where ωB97X-D3(BJ) finds that lower. Those states were tested for stability only in that functional, from which the others start. The d⁰ molecules of Cr, Ru and Os were tested too, unless a doubt says otherwise, but are taken as open shells only where all four functionals prefer that by 8 kJ/mol or more, since exact exchange favours it. Other singlet molecules are restricted and untested. r²SCAN has no exact exchange, and usually puts barriers too low. Spin–orbit coupling is left out, but for the levels of free O, OH and halogen atoms, which are from separate first-order PBE0 runs in our DFT code.", "CCSD(T)": "On restricted Hartree–Fock orbitals with a frozen core, in def2-TZVPP, plus MP2's change on going to def2-QZVPP. It isn't extrapolated to a complete basis. Transition metals' outer s and p shells, and the d shells of Ga to Br and In to I, are correlated in these valence bases with no counterpoise correction, which overbinds their saddles and complexes (by up to 26 kJ/mol, or 39%, in a few tests in MP2).", "thermal_terms": "Ideal gases at 1 bar, of rigid rotors with unscaled harmonic vibrations, each in one conformer. The entropy of modes under about 100 cm⁻¹ is damped by Grimme's formula. All the methods share these terms.", "rates": "Transition-state theory from the free reactants over each saddle, with Eckart's tunnelling. That is in series with their meeting, as hard spheres 5 Å across, and with the products' parting, by detailed balance with such a meeting (or for a single product, with its falling apart at kT/h). They're forward rates, in the limit of high pressure, with any complex in a steady state. An error of 10 kJ/mol changes one eightfold at 300 °C. The shared entropies' error can be tenfold too, and isn't in the spread."}, "known_errors": ["Against measurements on small molecules, ωB97M-V missed three of our five marks. Its reaction enthalpies are off by 7 kJ/mol on average (8%) in 27 cases with no transition metal, which passed, and by 20 (24%) in 14 with one, which missed. Its 16 rates of abstraction are off threefold on average, which passed. Its 12 other rates are off twentyfold, and their changes between like cases by 106%, which missed. The worst are its only two of transition metals: Ti(NMe2)4 with NH3 is ten million times too slow, for no known reason, and Fe(CO)4 with H2, which changes spin, 20,000 times too fast. Its 20 activation energies are off by 7 kJ/mol (42%), which missed. In that order CCSD(T), which lacks that Ti case, is off by 6%, 16%, elevenfold, eightfold and 21%. Four more cases have no calculated rate. Nearly all the rates are of silanes and germanes, and none is of Mo, W, Ru, Rh or Ir, nor of an exchange between centres, a silylation, an addition to an oxo or a transfer of O.", "In 47 random cases with a rate, most of them small, a separate search from other random starts gave one over ten times higher in 1 (2%), by 300,000 times, and over ten times lower in 2.", "DFT refines only the potential's lowest saddle for a stage, unless that fails. "], "molecules": {"GaF3": {"spin": "singlet", "reacting_bonds": ["Ga–F 1.73 Å, order 1.06"], "charges_e": ["Ga +0.83"], "dipole_D": 0.02, "symmetry_number": 6}, "CH3": {"spin": "doublet", "dipole_D": 0.0, "symmetry_number": 6}, "GaF2": {"spin": "doublet", "charges_e": ["Ga +0.60"], "dipole_D": 2.49, "symmetry_number": 2}, "CH3F": {"spin": "singlet", "reacting_bonds": ["C–F 1.39 Å, order 0.86"], "charges_e": ["C -0.01"], "dipole_D": 1.96, "symmetry_number": 3}}, "reaction_enthalpy_at_298_K_kJ_mol": {"ωB97M-V": 40.7, "PW6B95-D3(BJ)": 34.9, "PBE0-D3(BJ)": 38.8, "r²SCAN-D4": 56.2, "CCSD(T)": 65.3, "range": "30.4 kJ/mol, 64% of their mean size", "signs": "agree"}, "of_which_zero_point_kJ_mol": 18.2, "reaction_entropy_at_298_K_J_mol_K": 13.8, "ωB97M-V_reaction_free_energy_at_1_bar_kJ_mol": {"100 °C": 35.6, "200 °C": 34.9, "300 °C": 34.5, "400 °C": 34.3}, "paths": [{"whole_spin": "doublet", "tries": 264, "path": "The lowest found. A lower one may exist.", "stages": [{"saddle_between": "the reactants' complex and the products' complex, by descents in DFT", "imaginary_mode_cm-1": "900i", "enthalpy_over_the_free_reactants_at_298_K_kJ_mol": {"ωB97M-V": 114.3, "PW6B95-D3(BJ)": 89.4, "PBE0-D3(BJ)": 93.4, "r²SCAN-D4": 81.6, "CCSD(T)": 132.8, "range": "51.2 kJ/mol, 50% of their mean size", "signs": "agree"}, "of_which_zero_point_kJ_mol": 10.5, "entropy_at_298_K_J_mol_K": -106.5, "parting": ["Ga–F 1.87 Å, order 0.63"], "forming": ["C–F 1.84 Å, order 0.28"], "other_bonds_between_the_two": ["Ga–C 3.57 Å, order 0.33"], "charge_on_the_first_reactants_atoms_e": -0.19, "spin_on_them": 0.53, "structure_Å": "Ga 0.00 0.00 0.00; F -0.58 0.10 -1.66; F 1.72 0.29 0.25; F -1.11 0.77 1.29; C -1.82 2.30 2.03; H -2.67 2.45 1.37; H -2.02 1.91 3.03; H -0.97 2.98 1.92"}], "lowest_complexes_found": [{"what": "the reactants' complex", "enthalpy_over_the_free_reactants_at_298_K_kJ_mol": {"ωB97M-V": -48.2, "PW6B95-D3(BJ)": -50.8, "PBE0-D3(BJ)": -50.9, "r²SCAN-D4": -57.3, "range": "9.1 kJ/mol, 18% of their mean size", "signs": "agree"}, "entropy_at_298_K_J_mol_K": -119.0, "parting": ["Ga–F 1.75 Å, order 1.00"], "forming": ["C–F 3.07 Å, order 0.00"], "other_bonds_between_the_two": ["Ga–C 2.33 Å, order 0.41"], "charge_on_the_first_reactants_atoms_e": -0.24, "spin_on_them": 0.23}]}], "rates": {"°C": [100, 200, 300, 400], "log10_rate_constant_cm3_per_molecule_and_s": {"ωB97M-V": [-27.8, -24.5, -22.3, -20.7], "PW6B95-D3(BJ)": [-24.4, -21.8, -20.0, -18.8], "PBE0-D3(BJ)": [-24.9, -22.2, -20.4, -19.1], "r²SCAN-D4": [-23.3, -20.9, -19.3, -18.2], "CCSD(T)": [-30.4, -26.6, -24.0, -22.2], "range": [7.1, 5.7, 4.7, 4.0]}, "ωB97M-V_log10_chance_per_collision": [-18.6, -15.3, -13.2, -11.6], "ωB97M-V_limited_at_300_°C_by": "a saddle", "ωB97M-V_tunnelling_factor_at_the_highest_saddle": [1.7, 1.4, 1.3, 1.2]}, "doubts": ["Some of these results are doubtful; see the notes after them."], "notes_on_the_results": {"doubts": ["CCSD(T) is unsure for the doublet saddle, whose T1 diagnostic is 0.053."]}, "run_times": ["search over shapes, conformers and spins, with the learned potential OrbMol-v2, 4 runs (3 to 5 atoms): 10 to 18 s each on 4 vCPUs (AMD EPYC, Intel Xeon).", "ωB97X-D3(BJ) relaxations and vibrations, and single points in four functionals, in PySCF, 4 runs (3 to 5 atoms): 17 to 86 s each on 4 vCPUs (AMD EPYC, Intel Xeon).", "search for a reaction's path, with the learned potential OrbMol-v2, 2 runs (8 atoms): 151 to 255 s each on 16 vCPUs (AMD EPYC).", "ωB97X-D3(BJ) saddle search and vibrations, and single points in four functionals, in PySCF (8 atoms): 1,038 s on 8 vCPUs (AMD EPYC).", "ωB97X-D3(BJ) relaxation of a complex, its vibrations, and single points in four functionals, in PySCF (8 atoms): 321 s on 8 vCPUs (AMD EPYC).", "CCSD(T) in a triple-zeta basis, and MP2 in that and a quadruple-zeta one, in PySCF (8 atoms): 1,899 s on 16 vCPUs (AMD EPYC).", "CCSD(T) in a triple-zeta basis, and MP2 in that and a quadruple-zeta one, in PySCF, 4 runs (3 to 5 atoms): 11 to 250 s each on 4 vCPUs (AMD EPYC, Intel Xeon)."]}